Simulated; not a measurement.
{"material": "Fm-3m ZrO₂(110) on Cmcm Gd₃NbO₇(100)", "family": "junctions of semiconductors and insulators", "design": {"substrate": "Gd3NbO7", "film": "ZrO2 Fm-3m", "fit": 1}, "method": "One abrupt interface between two stoichiometric slabs in vacuum, at 0 K, with the film strained to the substrate. Indices are on the axes of each space group's standard setting. Each crystal was relaxed beforehand in r²SCAN+rVV10 in VASP. The learned potential PET-MAD ranked its faces and endings, and with D3 chose the arrangement, and but for magnetic metals and some other magnets set the film's thinning and inner displacements and each slab's far face, which DFT holds as they are. r²SCAN+rVV10 in our DFT code (PAW, 480 eV, dipole correction) relaxed up to 6 Å on each side of the interface, and the same atoms of each slab alone, for up to three pairs of endings. The values are those of the pair with the highest work of separation less the cost of its two cuts, which is the potential's less what the bare slabs gain in DFT. Band edges are those of the unstrained bulk crystals in HSE06, plus any spin–orbit shift from r²SCAN in VASP, lined up by the atoms' potentials in each slab's middle, and followed to the interface along any field there.", "check_against_measurements": {"summary": "The valence offsets were compared with published measurements on 103 pairs, whatever face was measured, and the conduction offsets on 40, many of them derived from measured gaps. They were 0.91 and 0.93 eV off (root mean square). Half of the valence offsets were within 0.38 eV, but 19 missed by over 1 eV, and the worst by 3.9 eV. Sorted afterwards, those with a face that is said to be made neutral by a partly filled plane, or with a warning of a field, did no better than predicting no change, and those with a gap of over 6 eV were about 1.2 eV off. The work and the dipole are unchecked. About a fifth of the library was added after this comparison: most of its magnets, ordered alloys and semimetals, every crystal of over 24 atoms, and those with Pr, Nd or a noble gas.", "properties": {"valence offset": {"bar": "missed, with a mean error in a change of 0.92 eV, against a bar of 0.35 and 1.76 for predicting no change", "least_change_taken_as_resolved": "0.95 eV"}, "conduction offset": {"bar": "missed, with a mean error in a change of 0.70 eV, against a bar of 0.35 and 1.42 for predicting no change", "least_change_taken_as_resolved": "0.95 eV"}}}, "known_limit": "Where our DFT code holds a lanthanide's 4f shell in the core, it uses pslibrary's PAW files with an added f projector. That projector was set by agreement with VASP, so a repeat in VASP isn't wholly independent. Our DFT code often warns that a k-mesh, which is shifted off Γ, lacks the crystal's symmetry. For 107 bulk crystals with that warning, the HSE06 gaps were within 0.1 eV of VASP's. Its effect on the slabs is untested.", "warnings": ["The 4f electrons of Gd are held in the core, as for a trivalent atom, by pslibrary's PAW files with an added f projector that was set by agreement with VASP.", "Nothing tests how far the two crystals would react in time, or whether this interface could be grown. Other faces, endings or oxygen contents can give very different values."], "caution": "Some of these results are doubtful; see the notes after them.", "substrate": {"formula": "Gd3NbO7", "space_group": "Cmcm", "lattice_lengths_A": [7.429, 10.543, 7.512], "face": "(100)", "cells_in_the_ending": 1, "outer_planes_before_relaxing": "O, Gd₂O₃ at 0.7 Å, Gd₂Nb₂O₆ at 2.3 Å (the cut goes through a plane of Gd₂O₄, and leaves it partly filled, with O)", "on_the_relaxed_bare_face": "each element's outermost atom lies at a depth of 0.0 Å for O, 0.3 Å for Gd and 2.1 Å for Nb", "hse06_gap_eV": 4.26, "r2scan_rvv10_gap_without_spin_orbit_coupling_eV": 3.24, "spin_orbit_coupling_included": true, "bare_ionisation_energy_eV": 5.48, "bare_electron_affinity_eV": 1.22}, "film": {"formula": "ZrO2", "space_group": "Fm-3m", "lattice_lengths_A": [5.081, 5.081, 5.081], "face": "(110)", "cells_in_the_ending": 1, "outer_planes_before_relaxing": "ZrO₂, ZrO₂ at 1.8 Å", "on_the_relaxed_bare_face": "each element's outermost atom lies at a depth of 0.0 Å for O and 0.3 Å for Zr", "note": "The lattice lengths are the unstrained crystal's, and the bare levels the strained film's.", "hse06_gap_eV": 5.0, "r2scan_rvv10_gap_without_spin_orbit_coupling_eV": 3.89, "spin_orbit_coupling_included": true, "bare_ionisation_energy_eV": 6.56, "bare_electron_affinity_eV": 1.56}, "fit": "4 cells of ZrO₂(110) on 1 of Gd₃NbO₇(100), with [1-10] along [001], in 79.2 Å² and 242 atoms; the film is strained by +4.5% and +3.8% in the plane and −3.1% along its normal", "values": {"valence_offset_eV": 0.1, "conduction_offset_eV": 0.83, "work_of_separation_J_per_m2": 2.07, "shortest_distance_across_A": 1.96, "interface_dipole_eV": 1.17, "alignment": "between types I and II, as the two valence edges are nearly level"}, "standard_errors": {}, "definitions": {"valence_offset_eV": "The film's valence edge less the substrate's.", "conduction_offset_eV": "The film's conduction edge less the substrate's.", "work_of_separation_J_per_m2": "The energy to part the interface into two relaxed slabs, with the film still strained.", "shortest_distance_across_A": "The shortest distance between an atom of the substrate and one of the film.", "interface_dipole_eV": "How far joining raises the film's levels against the substrate's, from where a common vacuum level puts them."}, "search": ["the learned potential PET-MAD, with D3's dispersion, relaxed 30 placings of 3 pairs of endings, and has a work of separation of 2.15 J/m² for this one", "Gd₃NbO₇ ends, before relaxing and in one cell of its face, in O, Gd₂O₃ at 0.7 Å, Gd₂Nb₂O₆ at 2.3 Å (the cut goes through a plane of Gd₂O₄, and leaves it partly filled, with O)", "ZrO₂ ends, before relaxing and in one cell of its face, in ZrO₂, ZrO₂ at 1.8 Å", "the potential has no spin, and was given Y in place of Gd"], "other_endings": ["in the same DFT with Gd₃NbO₇ ending in Gd₂O₄, Gd₂Nb₂O₆ at 1.7 Å (the cut goes through a plane of Gd₄O₄, and leaves it partly filled, with Gd₂O₄), which ranks 0.23 J/m² behind: valence offset −0.24 eV, conduction offset +0.50 eV, dipole +1.70 eV and work of separation 1.83 J/m², with a bare ionisation energy of 4.62 eV for Gd₃NbO₇ and Zr–O nearest across (its joined cell's furthest atom, of O, moved 2.18 Å; less sure, for a rearranged joined cell and the start of a reaction or of mixing)", "in the same DFT with Gd₃NbO₇ ending in Gd₂, O₄ at 0.5 Å, Gd₂Nb₂O₆ at 2.0 Å (the cut goes through a plane of Gd₄O₄, and leaves it partly filled, with Gd₂), which ranks 0.37 J/m² behind: valence offset −0.10 eV, conduction offset +0.64 eV, dipole +1.03 eV and work of separation 1.78 J/m², with a bare ionisation energy of 5.43 eV for Gd₃NbO₇ and Zr–O nearest across (its joined cell's furthest atom, of O, moved 2.14 Å; less sure, for a rearranged joined cell, a rearranged bare slab and the start of a reaction or of mixing)"], "bonding": "shortest distance across 1.96 Å (Zr–O, the film's atom first); contacts within 1.17 times their covalent radii and 0.7 Å of both atoms' shortest: Zr–O 3.8 per nm² at 1.96–2.14 Å, O–Gd 6.3 per nm² at 2.25–2.54 Å", "structure": {"cell_A": [[7.512, 0.0, 0.0], [0.0, 10.543, 0.0], [0.0, 0.0, 51.2]], "symbols": "O Gd Gd O O O Gd Gd Nb Nb O O O O O O O O O O Gd Gd Gd Gd O O O O Gd Gd Nb Nb O O O O O O O O O O Gd Gd Gd Gd O O O O Gd Gd Nb Nb O O O O O O O O O O Gd Gd Gd Gd O O O O Gd Gd Nb Nb O O O O O O O O O O Gd Gd Gd Gd O O O O Gd Gd Nb Nb O O O O O O O O O Gd Gd O Zr O O Zr O O Zr O O Zr O O Zr O O Zr O O Zr O O Zr O O Zr O O Zr O O Zr O O Zr O O Zr O O Zr O O Zr O O Zr O O Zr O O Zr O O Zr O O Zr O O Zr O O Zr O O Zr O O Zr O O Zr O O Zr O O Zr O O Zr O O Zr O O Zr O O Zr O O Zr O O Zr O O Zr O O Zr O O Zr O O Zr O O Zr O O Zr O O Zr O O Zr O O Zr O O Zr O O Zr O O", "substrate_atoms": 110, "positions_from_the_learned_potential_A": [[7.46, 9.86, 6.66], [6.6, 8.08, 6.9], [1.89, 3.35, 7.0], [0.63, 6.84, 7.75], [7.46, 4.15, 7.15], [3.68, 4.6, 6.99], [3.88, 10.47, 9.01], [0.15, 0.17, 8.62], [3.89, 5.19, 8.76], [0.01, 5.31, 8.66], [1.92, 1.73, 8.31], [5.42, 8.88, 8.43], [1.93, 4.58, 8.84], [5.64, 6.01, 8.49], [1.94, 9.5, 9.01], [5.67, 1.21, 8.85], [7.32, 3.94, 10.12], [4.11, 3.9, 10.05], [0.08, 6.52, 10.33], [3.49, 6.62, 9.97], [1.87, 2.82, 10.37], [5.64, 7.71, 10.33], [5.76, 2.41, 10.61], [1.73, 8.04, 10.54], [0.34, 1.33, 10.9], [3.48, 1.3, 10.87], [7.19, 9.27, 10.87], [4.11, 9.24, 10.93], [3.76, 5.27, 12.34], [0.0, 5.27, 12.34], [3.76, 0.0, 12.34], [0.0, 0.0, 12.34], [1.88, 6.7, 12.34], [5.63, 3.84, 12.34], [1.88, 9.85, 12.34], [5.63, 0.7, 12.34], [1.88, 3.91, 12.34], [5.63, 6.64, 12.34], [7.27, 9.24, 13.8], [3.99, 9.24, 13.8], [0.24, 1.3, 13.8], [3.52, 1.3, 13.8], [1.88, 8.1, 14.06], [5.63, 2.44, 14.06], [5.63, 7.72, 14.33], [1.88, 2.83, 14.33], [0.24, 6.58, 14.59], [3.52, 6.58, 14.59], [7.27, 3.97, 14.59], [3.99, 3.97, 14.59], [3.76, 0.0, 16.05], [0.0, 0.0, 16.05], [3.76, 5.27, 16.05], [0.0, 5.27, 16.05], [1.88, 1.43, 16.05], [5.63, 9.11, 16.05], [1.88, 4.57, 16.05], [5.63, 5.97, 16.05], [1.88, 9.18, 16.05], [5.63, 1.37, 16.05], [7.27, 3.97, 17.51], [3.99, 3.97, 17.51], [0.24, 6.58, 17.51], [3.52, 6.58, 17.51], [1.88, 2.83, 17.78], [5.63, 7.72, 17.78], [5.63, 2.44, 18.04], [1.88, 8.1, 18.04], [0.24, 1.3, 18.31], [3.52, 1.3, 18.31], [7.27, 9.24, 18.31], [3.99, 9.24, 18.31], [3.71, 5.27, 19.68], [7.5, 5.25, 19.5], [3.68, 0.0, 19.76], [7.41, 0.02, 19.73], [1.87, 6.68, 19.73], [5.75, 3.78, 19.79], [1.88, 9.78, 19.75], [5.61, 0.74, 19.78], [1.75, 3.89, 19.7], [5.64, 6.61, 19.74], [7.24, 9.22, 21.2], [4.12, 9.21, 21.16], [0.45, 1.26, 21.13], [3.45, 1.28, 21.26], [1.98, 8.1, 21.47], [5.41, 2.6, 21.68], [5.64, 7.7, 21.76], [1.87, 2.83, 21.8], [0.35, 6.61, 22.08], [3.56, 6.63, 22.07], [7.25, 3.81, 22.31], [3.72, 4.14, 21.58], [3.92, 10.4, 23.3], [0.18, 0.09, 23.03], [3.84, 5.15, 23.36], [0.13, 5.3, 23.35], [1.74, 1.64, 23.65], [5.57, 8.79, 23.71], [1.91, 4.59, 23.63], [5.69, 5.91, 23.29], [1.95, 9.33, 23.19], [5.76, 1.01, 23.04], [4.38, 3.44, 23.85], [7.43, 5.86, 25.2], [3.8, 5.96, 25.19], [2.81, 2.52, 25.34], [5.59, 7.27, 25.26], [3.72, 0.53, 25.41], [7.43, 10.48, 44.28], [1.8, 9.26, 44.53], [1.8, 6.45, 44.54], [1.8, 7.84, 42.98], [7.43, 6.54, 42.78], [7.43, 9.12, 42.79], [7.43, 10.47, 40.96], [1.8, 9.18, 41.05], [1.8, 6.5, 41.05], [1.8, 7.84, 39.32], [7.43, 6.54, 39.32], [7.43, 9.14, 39.32], [7.43, 10.47, 37.58], [1.8, 9.17, 37.58], [1.8, 6.5, 37.58], [1.8, 7.84, 35.84], [7.43, 6.54, 35.84], [7.43, 9.14, 35.84], [7.43, 10.47, 34.1], [1.8, 9.17, 34.1], [1.8, 6.5, 34.1], [1.8, 7.84, 32.36], [7.43, 6.54, 32.36], [7.43, 9.14, 32.36], [7.2, 10.32, 30.66], [1.69, 9.55, 30.58], [2.02, 6.92, 30.58], [1.87, 8.06, 28.78], [7.49, 6.55, 29.03], [7.37, 9.12, 28.75], [0.2, 0.19, 27.46], [1.96, 9.55, 27.26], [1.82, 6.7, 27.23], [7.43, 5.2, 44.28], [1.8, 3.99, 44.53], [1.8, 1.18, 44.54], [1.8, 2.57, 42.98], [7.43, 1.27, 42.78], [7.43, 3.85, 42.79], [7.43, 5.2, 40.96], [1.8, 3.91, 41.05], [1.8, 1.22, 41.05], [1.8, 2.57, 39.32], [7.43, 1.27, 39.32], [7.43, 3.87, 39.32], [7.43, 5.2, 37.58], [1.8, 3.9, 37.58], [1.8, 1.23, 37.58], [1.8, 2.57, 35.84], [7.43, 1.27, 35.84], [7.43, 3.87, 35.84], [7.43, 5.2, 34.1], [1.8, 3.9, 34.1], [1.8, 1.23, 34.1], [1.8, 2.57, 32.36], [7.43, 1.27, 32.36], [7.43, 3.87, 32.36], [7.18, 5.07, 30.61], [1.59, 4.27, 30.44], [2.18, 1.77, 30.57], [1.75, 2.74, 28.75], [0.28, 1.2, 29.16], [7.29, 3.82, 28.5], [0.25, 5.44, 27.25], [1.94, 4.14, 26.95], [1.36, 1.69, 26.89], [3.67, 10.48, 44.28], [5.55, 9.26, 44.53], [5.55, 6.45, 44.54], [5.56, 7.84, 42.98], [3.68, 6.54, 42.78], [3.68, 9.12, 42.79], [3.67, 10.47, 40.96], [5.55, 9.18, 41.05], [5.55, 6.5, 41.05], [5.55, 7.84, 39.32], [3.67, 6.54, 39.32], [3.68, 9.14, 39.32], [3.68, 10.47, 37.58], [5.55, 9.17, 37.58], [5.55, 6.5, 37.58], [5.55, 7.84, 35.84], [3.67, 6.54, 35.84], [3.68, 9.14, 35.84], [3.68, 10.47, 34.1], [5.55, 9.17, 34.1], [5.55, 6.5, 34.1], [5.55, 7.84, 32.36], [3.67, 6.54, 32.36], [3.68, 9.14, 32.36], [3.5, 0.12, 30.59], [5.72, 8.88, 30.61], [5.45, 6.32, 30.61], [5.59, 7.7, 28.85], [3.73, 6.57, 28.8], [3.78, 9.12, 29.06], [3.97, 10.29, 27.2], [5.28, 8.71, 26.94], [5.73, 6.12, 27.25], [3.67, 5.2, 44.28], [5.55, 3.99, 44.53], [5.55, 1.18, 44.54], [5.56, 2.57, 42.98], [3.68, 1.27, 42.78], [3.68, 3.85, 42.79], [3.67, 5.2, 40.96], [5.55, 3.91, 41.05], [5.55, 1.22, 41.05], [5.55, 2.57, 39.32], [3.67, 1.27, 39.32], [3.68, 3.87, 39.32], [3.68, 5.2, 37.58], [5.55, 3.9, 37.58], [5.55, 1.23, 37.58], [5.55, 2.57, 35.84], [3.67, 1.27, 35.84], [3.68, 3.87, 35.84], [3.68, 5.2, 34.1], [5.55, 3.9, 34.1], [5.55, 1.23, 34.1], [5.55, 2.57, 32.36], [3.67, 1.27, 32.36], [3.68, 3.87, 32.36], [3.45, 5.39, 30.62], [5.71, 3.62, 30.53], [5.44, 1.05, 30.48], [5.3, 2.61, 28.61], [3.52, 1.29, 28.57], [3.64, 3.93, 29.04], [3.68, 5.26, 27.2], [4.64, 3.45, 26.85], [5.8, 0.91, 27.39]], "relaxed_positions_A": [[7.46, 9.86, 6.66], [6.6, 8.08, 6.9], [1.89, 3.35, 7.0], [0.63, 6.84, 7.75], [7.46, 4.15, 7.15], [3.68, 4.6, 6.99], [3.88, 10.47, 9.01], [0.15, 0.17, 8.62], [3.89, 5.19, 8.76], [0.01, 5.31, 8.66], [1.92, 1.73, 8.31], [5.42, 8.88, 8.43], [1.93, 4.58, 8.84], [5.64, 6.01, 8.49], [1.94, 9.5, 9.01], [5.67, 1.21, 8.85], [7.32, 3.94, 10.12], [4.11, 3.9, 10.05], [0.08, 6.52, 10.33], [3.49, 6.62, 9.97], [1.87, 2.82, 10.37], [5.64, 7.71, 10.33], [5.76, 2.41, 10.61], [1.73, 8.04, 10.54], [0.34, 1.33, 10.9], [3.48, 1.3, 10.87], [7.19, 9.27, 10.87], [4.11, 9.24, 10.93], [3.76, 5.27, 12.34], [0.0, 5.27, 12.34], [3.76, 0.0, 12.34], [0.0, 0.0, 12.34], [1.88, 6.7, 12.34], [5.63, 3.84, 12.34], [1.88, 9.85, 12.34], [5.63, 0.7, 12.34], [1.88, 3.91, 12.34], [5.63, 6.64, 12.34], [7.27, 9.24, 13.8], [3.99, 9.24, 13.8], [0.24, 1.3, 13.8], [3.52, 1.3, 13.8], [1.88, 8.1, 14.06], [5.63, 2.44, 14.06], [5.63, 7.72, 14.33], [1.88, 2.83, 14.33], [0.24, 6.58, 14.59], [3.52, 6.58, 14.59], [7.27, 3.97, 14.59], [3.99, 3.97, 14.59], [3.76, 0.0, 16.05], [0.0, 0.0, 16.05], [3.76, 5.27, 16.05], [0.0, 5.27, 16.05], [1.88, 1.43, 16.05], [5.63, 9.11, 16.05], [1.88, 4.57, 16.05], [5.63, 5.97, 16.05], [1.88, 9.18, 16.05], [5.63, 1.37, 16.05], [7.27, 3.97, 17.51], [3.99, 3.97, 17.51], [0.24, 6.58, 17.51], [3.52, 6.58, 17.51], [1.88, 2.83, 17.78], [5.63, 7.72, 17.78], [5.63, 2.44, 18.04], [1.88, 8.1, 18.04], [0.24, 1.3, 18.31], [3.52, 1.3, 18.31], [7.27, 9.24, 18.31], [3.99, 9.24, 18.31], [3.73, 5.25, 19.72], [7.51, 5.26, 19.53], [3.73, 0.0, 19.77], [7.47, 0.02, 19.76], [1.88, 6.66, 19.74], [5.74, 3.81, 19.81], [1.88, 9.82, 19.76], [5.62, 0.72, 19.79], [1.76, 3.86, 19.76], [5.64, 6.63, 19.77], [7.26, 9.21, 21.21], [4.09, 9.21, 21.2], [0.36, 1.26, 21.19], [3.42, 1.26, 21.27], [1.98, 8.1, 21.5], [5.43, 2.56, 21.7], [5.65, 7.69, 21.81], [1.85, 2.82, 21.87], [0.35, 6.53, 22.09], [3.56, 6.6, 22.11], [7.24, 3.77, 22.44], [3.74, 4.11, 21.66], [3.8, 10.44, 23.38], [0.09, -0.01, 23.14], [3.83, 5.13, 23.42], [0.11, 5.29, 23.42], [1.83, 1.52, 23.7], [5.71, 8.84, 23.77], [1.91, 4.57, 23.71], [5.69, 5.9, 23.37], [1.9, 9.2, 23.33], [5.7, 1.0, 23.14], [4.39, 3.44, 23.92], [7.45, 5.85, 25.28], [3.8, 5.94, 25.27], [2.82, 2.54, 25.44], [5.6, 7.29, 25.33], [3.73, 0.52, 25.53], [7.43, 10.49, 44.37], [1.8, 9.27, 44.63], [1.8, 6.46, 44.63], [1.8, 7.86, 43.08], [7.44, 6.56, 42.88], [7.44, 9.13, 42.88], [7.43, 10.49, 41.06], [1.8, 9.2, 41.14], [1.8, 6.51, 41.14], [1.8, 7.85, 39.42], [7.44, 6.55, 39.42], [7.44, 9.15, 39.42], [7.44, 10.49, 37.68], [1.8, 9.19, 37.68], [1.8, 6.52, 37.68], [1.8, 7.85, 35.94], [7.44, 6.55, 35.94], [7.44, 9.15, 35.94], [7.44, 10.49, 34.2], [1.8, 9.19, 34.2], [1.8, 6.52, 34.2], [1.8, 7.85, 32.46], [7.44, 6.55, 32.46], [7.44, 9.15, 32.46], [7.21, 10.33, 30.75], [1.7, 9.55, 30.68], [2.01, 6.91, 30.68], [1.87, 8.06, 28.88], [7.5, 6.56, 29.12], [7.38, 9.13, 28.85], [0.2, 0.19, 27.54], [1.96, 9.55, 27.37], [1.81, 6.71, 27.31], [7.43, 5.22, 44.37], [1.8, 4.0, 44.63], [1.8, 1.19, 44.63], [1.8, 2.58, 43.08], [7.44, 1.29, 42.88], [7.44, 3.86, 42.88], [7.43, 5.22, 41.06], [1.8, 3.93, 41.14], [1.8, 1.24, 41.14], [1.8, 2.58, 39.42], [7.44, 1.28, 39.42], [7.44, 3.88, 39.42], [7.44, 5.22, 37.68], [1.8, 3.92, 37.68], [1.8, 1.25, 37.68], [1.8, 2.58, 35.94], [7.44, 1.28, 35.94], [7.44, 3.88, 35.94], [7.44, 5.22, 34.2], [1.8, 3.92, 34.2], [1.8, 1.25, 34.2], [1.8, 2.58, 32.46], [7.44, 1.28, 32.46], [7.44, 3.88, 32.46], [7.19, 5.08, 30.7], [1.6, 4.27, 30.54], [2.17, 1.76, 30.67], [1.75, 2.74, 28.85], [0.29, 1.2, 29.24], [7.28, 3.83, 28.6], [0.25, 5.44, 27.34], [1.94, 4.14, 27.06], [1.36, 1.69, 26.99], [3.68, 10.49, 44.37], [5.56, 9.27, 44.63], [5.56, 6.46, 44.63], [5.56, 7.86, 43.08], [3.68, 6.56, 42.88], [3.68, 9.13, 42.88], [3.68, 10.49, 41.06], [5.56, 9.2, 41.14], [5.56, 6.51, 41.14], [5.56, 7.85, 39.42], [3.68, 6.55, 39.42], [3.68, 9.15, 39.42], [3.68, 10.49, 37.68], [5.56, 9.19, 37.68], [5.56, 6.52, 37.68], [5.56, 7.85, 35.94], [3.68, 6.55, 35.94], [3.68, 9.15, 35.94], [3.68, 10.49, 34.2], [5.56, 9.19, 34.2], [5.56, 6.52, 34.2], [5.56, 7.85, 32.46], [3.68, 6.55, 32.46], [3.68, 9.15, 32.46], [3.51, 0.13, 30.69], [5.73, 8.88, 30.7], [5.45, 6.31, 30.7], [5.59, 7.7, 28.95], [3.72, 6.6, 28.9], [3.79, 9.13, 29.16], [3.98, 10.3, 27.31], [5.3, 8.73, 27.04], [5.72, 6.12, 27.35], [3.68, 5.22, 44.37], [5.56, 4.0, 44.63], [5.56, 1.19, 44.63], [5.56, 2.58, 43.08], [3.68, 1.29, 42.88], [3.68, 3.86, 42.88], [3.68, 5.22, 41.06], [5.56, 3.93, 41.14], [5.56, 1.24, 41.14], [5.56, 2.58, 39.42], [3.68, 1.28, 39.42], [3.68, 3.88, 39.42], [3.68, 5.22, 37.68], [5.56, 3.92, 37.68], [5.56, 1.25, 37.68], [5.56, 2.58, 35.94], [3.68, 1.28, 35.94], [3.68, 3.88, 35.94], [3.68, 5.22, 34.2], [5.56, 3.92, 34.2], [5.56, 1.25, 34.2], [5.56, 2.58, 32.46], [3.68, 1.28, 32.46], [3.68, 3.88, 32.46], [3.47, 5.39, 30.71], [5.72, 3.62, 30.63], [5.45, 1.03, 30.57], [5.31, 2.62, 28.7], [3.52, 1.32, 28.67], [3.66, 3.96, 29.13], [3.69, 5.28, 27.31], [4.65, 3.46, 26.93], [5.8, 0.92, 27.5]], "largest_force_eV_per_A": 0.035}, "notes_on_the_results": {"warnings": ["Gd₃NbO₇'s bare levels, and so the dipole, are those of its partly filled plane, and may be far from a real surface's. So may the line-up, where the crystals hardly bond.", "The joined cell has rearranged, moving an atom of O in Gd₃NbO₇ by 1.2 Å, and another search could end elsewhere."]}, "run_times": ["structure search with the learned potential PET-MAD and D3 (242 atoms): 904 s on 16 vCPUs (Intel Xeon).", "r²SCAN+rVV10 potentials and edges of a bulk crystal in our DFT code (22 atoms): 8 s on 16 vCPUs (AMD EPYC).", "HSE06 band edges of a bulk crystal in our DFT code (22 atoms): 48 s on 60 vCPUs (AMD EPYC).", "r²SCAN+rVV10 potentials and edges of a bulk crystal in our DFT code (3 atoms): 3 s on 16 vCPUs (AMD EPYC).", "HSE06 band edges of a bulk crystal in our DFT code (3 atoms): 7 s on 16 vCPUs (Intel Xeon).", "r²SCAN+rVV10 relaxation of a slab in our DFT code, 10 runs (110 to 242 atoms): 599 to 5,629 s each on 16 vCPUs (AMD EPYC, Intel Xeon).", "r²SCAN+rVV10 single point of a slab in our DFT code, 6 runs (110 to 242 atoms): 144 to 4,265 s each on 16 vCPUs (AMD EPYC, Intel Xeon).", "r²SCAN+rVV10 relaxation of a slab in our DFT code (132 atoms): 146 s on 16 vCPUs (Intel Xeon).", "r²SCAN+rVV10 single point of a slab in our DFT code (132 atoms): 102 s on 16 vCPUs (Intel Xeon)."]}